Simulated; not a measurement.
{"formula": "Ac2AuP2O", "space_group": "C2/m", "property": "orbital make-up of the electronic states", "method": {"name": "r²SCAN, with Löwdin's projections of the states", "program": "our DFT code", "known_error": "In our tests on 61 crystals, our DFT code and VASP agreed within 0.05 eV on a centre and 1 point on a share nine times in ten, but another choice of orbitals often changes a share by 10 to 60% of itself, and typically moves a centre by 0.1 eV, or by 0.3 for an early metal's d and 0.7 for a metal's p."}, "notes": ["Our DFT code projects the states on free atoms' orbitals, made orthogonal by Löwdin's method, and our own script averages over energy, so counts and shares are approximate.", "A shell's centre is the mean energy of the middle 80% of its filled states, over all its element's atoms, and its marks are the means around their 10% and 90% points. Its count includes its share of the bonds, so a formally empty shell has one too.", "What a shell has below the lowest energy that is counted, as in the 2s bands of N, O and F, is left out, so its count can be short.", "Energies are from the valence-band top, and states are counted down to −12 eV. A shell may have gaps between its marks, so its centre is a mean and needn't be a level. Weight in a distant band can pull a mark far out, and the centre too.", "The shares of the highest filled and the lowest empty state are means over any states that are degenerate with them. Those within 0.3 eV can differ, since a flatter band nearby can outweigh that state.", "The rest of the states lies in shells that aren't named, such as most elements' outer s, or in no orbital, as between the atoms. Most metals' empty p shells aren't projected on, so their neighbours' counts and shares take in part of that weight.", "The d shell of Ac is wide enough to take in part of the neighbours' states, so its weight in the filled states can be too high.", "The f shell of Ac is empty in the free atom, so its count is mixed in from other states, and its weight in the filled states depends much on the projection.", "r²SCAN puts the empty f levels of Ac too low, so their share of the lowest empty states can be too high.", "These states are calculated without spin–orbit coupling, which would split Au 5d, and could mix or swap the make-up of the band edges.", "The remaining notes are on the crystal's structure and ground state.", "The ground state's two gaps alone don't show whether spin–orbit coupling has inverted the bands."], "caution": "The crystal's structure or ground state is in some doubt; see the notes after the results.", "values": {"filled_shells": {"Ac 6d": {"electrons_per_atom": 1.6, "centre_eV": -3.8, "lower_mark_eV": -8.0, "upper_mark_eV": -1.4}, "Ac 5f": {"electrons_per_atom": 0.5, "centre_eV": -3.56, "lower_mark_eV": -8.1, "upper_mark_eV": -1.2}, "Au 5d": {"electrons_per_atom": 9.5, "centre_eV": -5.38, "lower_mark_eV": -6.4, "upper_mark_eV": -3.6}, "P 3p": {"electrons_per_atom": 3.7, "centre_eV": -3.14, "lower_mark_eV": -6.1, "upper_mark_eV": -1.2}, "O 2p": {"electrons_per_atom": 4.6, "centre_eV": -4.22, "lower_mark_eV": -4.9, "upper_mark_eV": -3.4}}, "shares_within_0.3_eV_of_the_valence_band_top_percent": {"P 3p": 64, "Au 5d": 13, "Ac 5f": 9, "Ac 6d": 9, "O 2p": 1, "the rest": 4}, "shares_within_0.3_eV_of_the_conduction_band_bottom_percent": {"Ac 6d": 61, "P 3p": 10, "Ac 5f": 8, "Au 5d": 3, "O 2p": 1, "the rest": 18}, "shares_of_the_highest_filled_state_percent": {"P 3p": 68, "Au 5d": 14, "Ac 5f": 11, "Ac 6d": 4, "O 2p": 1, "the rest": 3}, "shares_of_the_lowest_empty_state_percent": {"Ac 6d": 68, "Ac 5f": 6, "Au 5d": 4, "P 3p": 4, "O 2p": 1, "the rest": 18}}, "structure": {"cell": {"a": 15.914, "b": 4.369, "c": 10.399, "beta": 129.97}, "sites": [["Ac", "4i", 0.1296, 0, 0.4501], ["Ac", "4i", 0.1732, 0, 0.1121], ["Au", "4i", 0.4118, 0, 0.2035], ["P", "4i", 0.1434, 0, 0.7674], ["P", "4i", 0.4577, 0, 0.8627], ["O", "4i", 0.2752, 0, 0.4218]], "relaxed_in": "r²SCAN", "starting_structure": "a guess, made by putting other elements into another crystal's structure, and relaxing or resizing it with learned potentials"}, "ground_state": {"method": "r²SCAN", "program": "our DFT code", "energy_above_hull_meV_per_atom": 0, "magnetic_order": "none"}, "notes_on_the_results": {"notes": ["The remaining notes are on the crystal's structure and ground state.", "In r²SCAN, a gap as narrow as this crystal's is often half the real one, or less."]}, "run_times": {"this_property": ["Our DFT code, r²SCAN single point with density of states (12 atoms, 7×7×7 k-mesh, 14×14×14 k-mesh for the density of states): 2.8 min on 16 vCPUs (Intel Xeon)."]}}